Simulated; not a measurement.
{"formula": "Ba2WMoO8", "space_group": "I-4", "property": "band gap", "method": {"name": "HSE06, without phonons or spin–orbit coupling, but for the values that name the coupling", "program": "dft"}, "notes": ["The change that spin–orbit coupling makes to the gap is from HSE06 made self-consistent with it.", "Coordinates of k are in the reciprocal axes of the conventional cell."], "values": {"band_gap_eV": 5.69, "gap_type": "indirect", "valence_top_at": "Γ", "conduction_bottom_at": "zone-boundary point k = (0, 0, 1)", "least_direct_gap_eV": 5.76, "least_direct_gap_at": "Γ", "band_gap_with_spin_orbit_eV": 5.67, "least_direct_gap_with_spin_orbit_eV": 5.73}, "structure": {"cell": {"a": 5.63, "c": 12.722}, "sites": [["Ba", "2a", 0, 0, 0], ["Ba", "2c", 0, 0.5, 0.25], ["W", "2b", 0, 0, 0.5], ["Mo", "2d", 0, 0.5, 0.75], ["O", "8g", 0.1229, 0.2697, 0.8279], ["O", "8g", 0.1229, 0.7676, 0.4218]], "relaxed_in": "r²SCAN", "starting_structure": "a guess, made by putting other elements into another crystal's structure, and relaxing or resizing it with learned potentials"}, "ground_state": {"method": "r²SCAN", "program": "dft", "energy_above_hull_meV_per_atom": 0, "band_gap_eV": 4.62, "band_gap_with_spin_orbit_eV": 4.6, "magnetic_order": "none"}, "notes_on_the_results": {"on_the_method": {"known_error": "In our tests on 35 oxides of early transition metals to which it gave over 4 eV, HSE06's gap was always wider than the measured one, mostly an edge of absorption, by 1.0 eV on average."}}, "run_times": {"this_property": ["HSE06 single point with band energies, 2 runs (12 atoms): 16 s (3×3×3 k-mesh, bands at 1 k-point) and 20 s (32 k-points, bands at 3 k-points) on 16 vCPUs (AMD EPYC).", "HSE06+SOC single point with band energies (12 atoms, 3×3×3 k-mesh, bands at 1 k-point): 1.7 min on 16 vCPUs (AMD EPYC).", "Together these used 37 vCPU-minutes."]}}